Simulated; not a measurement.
{"formula": "LaTi2Zn9", "space_group": "R-3m", "property": "plasma frequency and Fermi velocity", "method": {"name": "r²SCAN", "program": "The DFT code and BoltzTraP2 26.3.1", "known_error": "In our tests on 28 metals, its plasma frequencies missed the measured ones by 13% in the median and were mostly too high, most of all in the magnets Fe and FeSn, at 1.7 and 2.6 times the measured."}, "notes": ["BoltzTraP2 interpolated the bands from 1064 irreducible k-points. The sums over the Fermi surface are at 300 K, without spin–orbit coupling. The plasma frequency is Drude's, unscreened. All electrons are taken to have one mean free path λ, which isn't calculated. Correlations that make electrons heavier are left out.", "These are the figures of the magnetic order that is given, and can change much with that order.", "The remaining notes are on the crystal's structure and ground state.", "r²SCAN can give a metal moments that are too large, or that the real one lacks, and can choose the wrong order."], "caution": "The crystal's structure or ground state is in some doubt; see the notes after the results.", "structure": {"cell": {"a": 5.19, "c": 25.029}, "sites": [["La", "3a", 0, 0, 0], ["Ti", "6c", 0, 0, 0.1482], ["Zn", "3b", 0, 0, 0.5], ["Zn", "6c", 0, 0, 0.3352], ["Zn", "18h", 0.1629, 0.8371, 0.2459]], "relaxed_in": "r²SCAN", "starting_structure": "a guess, made by putting other elements into a known structure and scaling its cell"}, "values": {"plasma_frequency_eV": 2.72, "rms_fermi_velocity_1e5_m_per_s": 3.5, "resistivity_times_mean_free_path_1e-16_ohm_m2": 25.5, "lowest_plasma_frequency_eV": 2.04, "highest_plasma_frequency_eV": 3.0, "resistivity_times_mean_free_path_along_best_axis_1e-16_ohm_m2": 21.1, "resistivity_times_mean_free_path_along_worst_axis_1e-16_ohm_m2": 44.0}, "ground_state": {"method": "r²SCAN", "program": "dft", "energy_above_hull_meV_per_atom": 31, "magnetic_order": "antiferromagnetic", "kind_of_order_is_decided_in_this_method": false}, "notes_on_the_results": {"notes": ["The plasma frequency is 3.00 eV in the ab plane and 2.04 along c, with a root mean square of 2.72. On their own k-mesh, these sums have 0.37 states per eV and atom at the Fermi level.", "The resistivity times λ is 21.1 × 10⁻¹⁶ Ω m² in the ab plane and 44.0 along c, with a harmonic mean of 25.5.", "The remaining notes are on the crystal's structure and ground state.", "The magnetic order is undecided, since the lowest states are too close to rank with confidence."]}, "run_times": {"this_property": ["r²SCAN single point with band energies, 10 runs (24 atoms, 256 k-points, spin-polarised): from 24 s (bands at 24 k-points) to 4.2 min (bands at 532 k-points) on 16 vCPUs, summing to 23 min.", "BoltzTraP2, band interpolation and Boltzmann transport, 5 runs (24 atoms): from 3 s (20 bands, 24 irreducible k-points) to 10 s (22 bands, 1,064 irreducible k-points) on 4 vCPUs (Intel Xeon), summing to 27 s.", "Together these used 6.2 vCPU-hours."]}}